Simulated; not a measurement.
{"series": "Selective deposition: AlMe₃ [trimethylaluminium] on a layer of aniline on each surface", "what_changes": "the surface", "about": "These values are gathered from the members' own records, and the series may have further members that aren't given here. A pair of members is compared in the methods that have both. The methods disagree on it if two put it in opposite orders, each by more than any stated margin, and it's otherwise too close to tell if one is within that margin. Signs are counted likewise. A percentage is null where the mean size is within the margin. Agreement between methods doesn't show that they're right.", "quantities": [{"quantity": "the whole precursor's adsorption energy on the full layer, in eV", "methods_and_checks": ["Plane-wave PAW DFT on slabs in the DFT code. Learned potentials proposed the structures, r²SCAN+rVV10 converged them, and any other method is a single point on those. Energies have no zero-point terms. Each member has the fastest of its searched reactions, by transition-state theory at 250 °C and 10 Pa, so the sort can change along the series. A product can fall back until its by-product leaves, or until a further step uses it up, which is assumed to take a second. An H atom that splits off an arriving molecule on a metal is assumed not to return. The layer is one packing in a small periodic cell, on an ideal slab, and a missing molecule repeats in every cell. A real layer has a range of gaps, and boundaries and dirt, and can spread aside to make room. A co-reactant can also change it, as by hydrolysing a silane's remaining ligands. So these numbers don't say whether a real film grows. No barrier in a layer has been checked against a measurement. Forty cases on layers were searched again, from another seed and with twice the effort. In r²SCAN+rVV10, 76 bound states moved by 0.06 eV on average (5% of the binding), and three were lower by 0.2 to 0.9 eV. 126 reactions' tops moved by 0.15 eV (13% of their mean distance from the gas's level): 12 were lower by 0.2 to 1.3 eV, and 14 higher by 0.2 to 1.0. So the fastest rate at 250 °C moved over a hundredfold on 17 of 75 faces. Both searches share their potentials and their rules for sites, and can miss the same path. These are calculated steps on ideal slabs, and no forecast of whether or where a film grows, even where the methods agree. A rule that we built on such steps called 22 of 50 published cases of selective deposition rightly (44%), where always saying “no selectivity” gets 25."], "members": [{"member": "amorphous Al₂O₃ with 7.2 OH per nm²", "r²SCAN+rVV10": -0.5, "rev-vdW-DF2": -0.38, "optB88-vdW": -0.53, "HSE06-D3(BJ)": -0.51, "ωB97M-V": -0.52}, {"member": "bare Cu(111)", "r²SCAN+rVV10": -0.36, "rev-vdW-DF2": -0.33, "optB88-vdW": -0.47}, {"member": "bare Ru(0001)", "r²SCAN+rVV10": -1.56, "rev-vdW-DF2": -1.31, "optB88-vdW": -1.47}, {"member": "bare W(110)", "r²SCAN+rVV10": -1.16, "rev-vdW-DF2": -0.93, "optB88-vdW": -1.1}], "agreement": {"margin": 0.1, "all methods": {"on_each_member's_sign": {"agree": 4, "disagree": 0}, "on_each_pair's_order": {"agree": 5, "disagree": 0, "too_close_to_tell": 1}}, "rev-vdW-DF2 against r²SCAN+rVV10": {"on_each_member's_sign": {"agree": 4, "disagree": 0}, "on_each_pair's_order": {"agree": 5, "disagree": 0, "too_close_to_tell": 1}, "mean_difference": 0.157, "mean_absolute_difference_as_percent_of_the_mean_size": 17.6, "mean_absolute_difference_in_changes_between_members_as_percent_of_their_mean_size": 18.1}, "optB88-vdW against r²SCAN+rVV10": {"on_each_member's_sign": {"agree": 4, "disagree": 0}, "on_each_pair's_order": {"agree": 5, "disagree": 0, "too_close_to_tell": 1}, "mean_difference": 0.0025, "mean_absolute_difference_as_percent_of_the_mean_size": 8.1, "mean_absolute_difference_in_changes_between_members_as_percent_of_their_mean_size": 16.2}}}, {"quantity": "the energy of the fastest reaction's top on the full layer, from the reactants, in eV", "methods_and_checks": ["Plane-wave PAW DFT on slabs in the DFT code. Learned potentials proposed the structures, r²SCAN+rVV10 converged them, and any other method is a single point on those. Energies have no zero-point terms. Each member has the fastest of its searched reactions, by transition-state theory at 250 °C and 10 Pa, so the sort can change along the series. A product can fall back until its by-product leaves, or until a further step uses it up, which is assumed to take a second. An H atom that splits off an arriving molecule on a metal is assumed not to return. The layer is one packing in a small periodic cell, on an ideal slab, and a missing molecule repeats in every cell. A real layer has a range of gaps, and boundaries and dirt, and can spread aside to make room. A co-reactant can also change it, as by hydrolysing a silane's remaining ligands. So these numbers don't say whether a real film grows. No barrier in a layer has been checked against a measurement. Forty cases on layers were searched again, from another seed and with twice the effort. In r²SCAN+rVV10, 76 bound states moved by 0.06 eV on average (5% of the binding), and three were lower by 0.2 to 0.9 eV. 126 reactions' tops moved by 0.15 eV (13% of their mean distance from the gas's level): 12 were lower by 0.2 to 1.3 eV, and 14 higher by 0.2 to 1.0. So the fastest rate at 250 °C moved over a hundredfold on 17 of 75 faces. Both searches share their potentials and their rules for sites, and can miss the same path. These are calculated steps on ideal slabs, and no forecast of whether or where a film grows, even where the methods agree. A rule that we built on such steps called 22 of 50 published cases of selective deposition rightly (44%), where always saying “no selectivity” gets 25."], "members": [{"member": "amorphous Al₂O₃ with 7.2 OH per nm²", "note": "O–H* + AlMe₃ → O–AlMe₂* + CH₄.", "r²SCAN+rVV10": 0.54, "rev-vdW-DF2": 0.78, "optB88-vdW": 0.58, "HSE06-D3(BJ)": 0.62, "ωB97M-V": 0.4}, {"member": "bare Ru(0001)", "note": "AlMe₃ → C₃H₈Al* + H*, by C–H scission. Somewhere on its path other bonds changed too, or an inhibitor was pushed up.", "r²SCAN+rVV10": -1.27, "rev-vdW-DF2": -0.96, "optB88-vdW": -0.84}, {"member": "bare W(110)", "note": "[C₆H₅N]H* + AlMe₃ → [C₆H₅N]AlMe₂* + CH₄, where the inhibitor's group is in square brackets.", "r²SCAN+rVV10": 0.02, "rev-vdW-DF2": 0.22, "optB88-vdW": 0.12}], "agreement": {"margin": 0.1, "all methods": {"on_each_member's_sign": {"agree": 2, "disagree": 0, "too_close_to_tell": 1}, "on_each_pair's_order": {"agree": 3, "disagree": 0}}, "rev-vdW-DF2 against r²SCAN+rVV10": {"on_each_member's_sign": {"agree": 2, "disagree": 0, "too_close_to_tell": 1}, "on_each_pair's_order": {"agree": 3, "disagree": 0}, "mean_difference": 0.25, "mean_absolute_difference_as_percent_of_the_mean_size": 41.0, "mean_absolute_difference_in_changes_between_members_as_percent_of_their_mean_size": 6.1}, "optB88-vdW against r²SCAN+rVV10": {"on_each_member's_sign": {"agree": 2, "disagree": 0, "too_close_to_tell": 1}, "on_each_pair's_order": {"agree": 3, "disagree": 0}, "mean_difference": 0.19, "mean_absolute_difference_as_percent_of_the_mean_size": 31.1, "mean_absolute_difference_in_changes_between_members_as_percent_of_their_mean_size": 21.5}}}, {"quantity": "the whole precursor's adsorption energy on the layer with one molecule missing, in eV", "methods_and_checks": ["Plane-wave PAW DFT on slabs in the DFT code. Learned potentials proposed the structures, r²SCAN+rVV10 converged them, and any other method is a single point on those. Energies have no zero-point terms. Each member has the fastest of its searched reactions, by transition-state theory at 250 °C and 10 Pa, so the sort can change along the series. A product can fall back until its by-product leaves, or until a further step uses it up, which is assumed to take a second. An H atom that splits off an arriving molecule on a metal is assumed not to return. The layer is one packing in a small periodic cell, on an ideal slab, and a missing molecule repeats in every cell. A real layer has a range of gaps, and boundaries and dirt, and can spread aside to make room. A co-reactant can also change it, as by hydrolysing a silane's remaining ligands. So these numbers don't say whether a real film grows. No barrier in a layer has been checked against a measurement. Forty cases on layers were searched again, from another seed and with twice the effort. In r²SCAN+rVV10, 76 bound states moved by 0.06 eV on average (5% of the binding), and three were lower by 0.2 to 0.9 eV. 126 reactions' tops moved by 0.15 eV (13% of their mean distance from the gas's level): 12 were lower by 0.2 to 1.3 eV, and 14 higher by 0.2 to 1.0. So the fastest rate at 250 °C moved over a hundredfold on 17 of 75 faces. Both searches share their potentials and their rules for sites, and can miss the same path. These are calculated steps on ideal slabs, and no forecast of whether or where a film grows, even where the methods agree. A rule that we built on such steps called 22 of 50 published cases of selective deposition rightly (44%), where always saying “no selectivity” gets 25."], "members": [{"member": "amorphous Al₂O₃ with 7.2 OH per nm²", "r²SCAN+rVV10": -1.01, "rev-vdW-DF2": -0.85, "optB88-vdW": -1.08, "HSE06-D3(BJ)": -0.99, "ωB97M-V": -1.1}, {"member": "bare Cu(111)", "r²SCAN+rVV10": -0.57, "rev-vdW-DF2": -0.48, "optB88-vdW": -0.66}, {"member": "bare Ru(0001)", "note": "No sound bound state of the whole precursor was found, but a pose reacted as DFT relaxed it."}, {"member": "bare W(110)", "r²SCAN+rVV10": -2.08, "rev-vdW-DF2": -1.74, "optB88-vdW": -1.72}], "agreement": {"margin": 0.1, "all methods": {"on_each_member's_sign": {"agree": 3, "disagree": 0}, "on_each_pair's_order": {"agree": 3, "disagree": 0}}, "rev-vdW-DF2 against r²SCAN+rVV10": {"on_each_member's_sign": {"agree": 3, "disagree": 0}, "on_each_pair's_order": {"agree": 3, "disagree": 0}, "mean_difference": 0.197, "mean_absolute_difference_as_percent_of_the_mean_size": 16.1, "mean_absolute_difference_in_changes_between_members_as_percent_of_their_mean_size": 16.6}, "optB88-vdW against r²SCAN+rVV10": {"on_each_member's_sign": {"agree": 3, "disagree": 0}, "on_each_pair's_order": {"agree": 3, "disagree": 0}, "mean_difference": 0.0667, "mean_absolute_difference_as_percent_of_the_mean_size": 14.2, "mean_absolute_difference_in_changes_between_members_as_percent_of_their_mean_size": 29.8}}}, {"quantity": "the energy of the fastest reaction's top on the layer with one molecule missing, from the reactants, in eV", "methods_and_checks": ["Plane-wave PAW DFT on slabs in the DFT code. Learned potentials proposed the structures, r²SCAN+rVV10 converged them, and any other method is a single point on those. Energies have no zero-point terms. Each member has the fastest of its searched reactions, by transition-state theory at 250 °C and 10 Pa, so the sort can change along the series. A product can fall back until its by-product leaves, or until a further step uses it up, which is assumed to take a second. An H atom that splits off an arriving molecule on a metal is assumed not to return. The layer is one packing in a small periodic cell, on an ideal slab, and a missing molecule repeats in every cell. A real layer has a range of gaps, and boundaries and dirt, and can spread aside to make room. A co-reactant can also change it, as by hydrolysing a silane's remaining ligands. So these numbers don't say whether a real film grows. No barrier in a layer has been checked against a measurement. Forty cases on layers were searched again, from another seed and with twice the effort. In r²SCAN+rVV10, 76 bound states moved by 0.06 eV on average (5% of the binding), and three were lower by 0.2 to 0.9 eV. 126 reactions' tops moved by 0.15 eV (13% of their mean distance from the gas's level): 12 were lower by 0.2 to 1.3 eV, and 14 higher by 0.2 to 1.0. So the fastest rate at 250 °C moved over a hundredfold on 17 of 75 faces. Both searches share their potentials and their rules for sites, and can miss the same path. These are calculated steps on ideal slabs, and no forecast of whether or where a film grows, even where the methods agree. A rule that we built on such steps called 22 of 50 published cases of selective deposition rightly (44%), where always saying “no selectivity” gets 25."], "members": [{"member": "amorphous Al₂O₃ with 7.2 OH per nm²", "note": "[C₆H₅N]H* + AlMe₃ → [C₆H₅N]AlMe₂* + CH₄, where the inhibitor's group is in square brackets.", "r²SCAN+rVV10": -0.03, "rev-vdW-DF2": 0.11, "optB88-vdW": -0.08, "HSE06-D3(BJ)": 0.02, "ωB97M-V": 0.04}, {"member": "bare Cu(111)", "note": "[C₆H₆N]* + AlMe₃ → Me* + [C₆H₆N]AlMe₂, where the inhibitor's group is in square brackets.", "r²SCAN+rVV10": 0.62, "rev-vdW-DF2": 0.77, "optB88-vdW": 0.57}, {"member": "bare Ru(0001)", "note": "AlMe₃ → its products* (Al–C parted). It's taken to have no barrier, which DFT didn't test."}, {"member": "bare W(110)", "note": "AlMe₃ → AlMe₂* + Me*.", "r²SCAN+rVV10": -1.97, "rev-vdW-DF2": -1.66, "optB88-vdW": -1.62}], "agreement": {"margin": 0.1, "all methods": {"on_each_member's_sign": {"agree": 2, "disagree": 0, "too_close_to_tell": 1}, "on_each_pair's_order": {"agree": 3, "disagree": 0}}, "rev-vdW-DF2 against r²SCAN+rVV10": {"on_each_member's_sign": {"agree": 2, "disagree": 0, "too_close_to_tell": 1}, "on_each_pair's_order": {"agree": 3, "disagree": 0}, "mean_difference": 0.2, "mean_absolute_difference_as_percent_of_the_mean_size": 22.9, "mean_absolute_difference_in_changes_between_members_as_percent_of_their_mean_size": 6.6}, "optB88-vdW against r²SCAN+rVV10": {"on_each_member's_sign": {"agree": 2, "disagree": 0, "too_close_to_tell": 1}, "on_each_pair's_order": {"agree": 3, "disagree": 0}, "mean_difference": 0.0833, "mean_absolute_difference_as_percent_of_the_mean_size": 17.2, "mean_absolute_difference_in_changes_between_members_as_percent_of_their_mean_size": 15.4}}}]}